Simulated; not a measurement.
{"series": "Thermal ALD from Ni(Me-amd)2 and SiH2Cl2", "what_changes": "the film or its face", "about": "These values are gathered from the members' own records, and the series may have further members that aren't given here. A pair of members is compared in the methods that have both. The methods disagree on it if two put it in opposite orders, each by more than any stated margin, and it's otherwise too close to tell if one is within that margin. Signs are counted likewise. A percentage is null where the mean size is within the margin. Agreement between methods doesn't show that they're right.", "quantities": [{"quantity": "the lowest temperature at which the precursor by itself goes on depositing its metal, or a carbide, nitride, oxide or phosphide of it, in K", "methods_and_checks": ["Our own mean-field simulations of thermal ALD on one face of the film, every 25 °C from 50 to 650 °C, with rate constants from plane-wave DFT: rev-vdW-DF2's structures and vibrations, and each functional's single points. Doses are 10 Pa of the precursor for 2 s and 100 Pa of each co-reactant for 10 s. optB88-vdW is close kin to rev-vdW-DF2, and RPBE has no dispersion, which can give a molecule a false barrier to landing. The model has only the film's own surface and buries free carbon only where a quantity says so, so it can miss the decomposition that ends a real window. It assumes that by-products never return, so that an uphill cycle can run, that a dose of Si or B limits itself, and that just one layer of a compound film can react in a cycle, and mixes freely. It also assumes that H and a co-reactant's own species don't crowd the precursor's, though in DFT's layers they do. Many windows rest on that, so a note gives rev-vdW-DF2's value with shared crowding where it differs. Each cycle has its own list of steps, whose choice can change a carbon-bearing precursor's growth hundreds of times, and decide whether there is any. A full layer can jam, since a step's products need their whole size in it, which can give a false lack of growth. Growth can be very sensitive to those sizes: making one residue 7% smaller cut one cycle's a hundredfold, and giving fragments that differ only in H their own sizes, in place of one, moved some onsets by over 200 K, in several functionals alike. Growth counts as the film's where it's near its composition, the precursor doesn't go on depositing with its residues, and no one foreign solid stays favoured, with over one atom a nm² of its foreign elements on the face, through all the doses (in unlimited growth, the precursor's) of the last cycle, or of most of the last ones where they swing. One usually is after some dose, so a real film may be impure. Growth doesn't count as self-limited where a longer dose of the precursor, or of a co-reactant with Al or Zn, was found to raise the deposit steeply, to several layers. All four functionals put every checked deposition from a halide, a carbonyl or RuO4 too far uphill, by about half of its enthalpy's mean size, so a lack of growth, or etching, may be false even where they agree. This model missed our pass mark against published processes (70% of each outcome right, and temperatures within 50 K, better than guessing their median and 75% in order). So did an earlier version, whose cases guided its changes. It ran at its own doses, on flat faces, and is fitted to no case, but wasn't built blind to any. Growth counted, self-limited or not, at any temperature that the paper tried, unless one foreign solid stayed favoured. The figures are rev-vdW-DF2's. Its new cases are too few for a pass. Of 6 processes that grew the metal, it grew it in 3, but all of those are just old cases with one more dose. In 6 that grew an oxide or a nitride, it grew no metal, but nothing else either. For 7 precursors, its temperatures of decomposition were a mean 219 K from the published ones (42% of the absolute temperature; +162 K with its sign), or 120 K (23%; +40 K) if their carbon can become graphite, against 85 K for guessing their median. Many of the published ones are only upper bounds, and one is disputed. On the old cases, which are no test of the changes, it grew the metal in 19 of the 24 that did (RPBE in 4, and rev-vdW-DF2 in 2 if every adsorbate crowds every other), and wrongly in 3 of the 11 that didn't. It was off by 78 K (16%; +58 K) in 18 lowest reported temperatures of growth, against 47 K for guessing, and by 267 K (50%; +255 K) in 8 of decomposition, or 126 K (24%; +37 K) with graphite, against 86 K. Temperatures outside 50 to 650 °C count as those ends, and without graphite 9 of the 15 precursors didn't decompose below 650 °C. Most of the processes that grew the metal burn the ligands of Ru, Rh or Ir, and none confirms the model's growth from a chloride, or of a silicide or an aluminide. The model also missed our pass mark on published processes for Co, Cu, Ni, Pt, W and four nitrides, with no silicide or aluminide among them. They were listed beforehand, but the model was then changed after runs on closely related cycles, and a few weren't calculated. In rev-vdW-DF2 it grew the metal in 13 of 15 that did (7 if every adsorbate crowds every other, and 4 in RPBE), though two of those were only a Cu precursor's own decomposition. The count stayed at 13 until more of nitrogen's steps were added, which made it 14, but that came after these results had been seen, so the gain is no test. It grew the metal in just 2 of 12 more that had been set aside as poorer tests. It grew a conducting nitride in 2 of 10 that did, and only from 450 °C. Of 28 that gave an oxide, another nitride or nothing, it wrongly grew the conductor in 11 (4 with that crowding), and nothing in 14. With O₂ or O₃ as the only co-reactant, all 12 processes of Co, Cu, Ni and W really gave oxides, but it gave the metal in 7. It was off by a mean 122 K (23% of the absolute temperature; +89 K with its sign) in 11 lowest reported temperatures of growth, most of all on the nitrides, against 79 K for guessing their median. In 11 temperatures of decomposition, many only bounds and none on Cu or Ni, it was off by 264 K (51%; +264 K), or 135 K (26%; +84 K) with graphite, against 66 K. Those figures count as 650 °C the 2 that didn't grow below that, and the 7 that didn't decompose (1 with graphite)."], "members": [{"member": "NiSi(010)", "note": "Any metal from the precursor by itself grows at this compound face's rates, though it would soon cover the face, so such growth may be false. As the precursor lands, a ligand already lets go of much of its hold on the metal, so its binding includes that, and its first barriers aren't those of the whole molecule. Whether a search finds such a form is partly chance, and can make similar precursors' binding differ by over 2 eV. The precursor's carbon has no sink in the model's main runs, so any that stays shuts the face, and limits the growth by assumption. A lack of deposition by the precursor alone, or a window's upper end, is therefore no sign that it's stable. In the other limit, if its carbon can also become graphite with no barrier, which may be too easy, the precursor alone first goes on depositing at 175 °C in rev-vdW-DF2. Only bare C atoms and chains become graphite, so any other fragments can jam the face, and delay that by over 100 K. Near or below the simulated amounts of Ni*, DFT's layers rebuild the face or react, so their saturation is unsure, and a real face may go on reacting.", "rev-vdW-DF2": 448.0, "r²SCAN+rVV10": 473.0, "optB88-vdW": 448.0, "RPBE": 423.0}, {"member": "NiSi(111)", "note": "With shared crowding, 448 K. Any metal from the precursor by itself grows at this compound face's rates, though it would soon cover the face, so such growth may be false. As the precursor lands, a ligand already lets go of much of its hold on the metal, so its binding includes that, and its first barriers aren't those of the whole molecule. Whether a search finds such a form is partly chance, and can make similar precursors' binding differ by over 2 eV. The precursor's carbon has no sink in the model's main runs, so any that stays shuts the face, and limits the growth by assumption. A lack of deposition by the precursor alone, or a window's upper end, is therefore no sign that it's stable. In the other limit, if its carbon can also become graphite with no barrier, which may be too easy, the precursor alone first goes on depositing at 150 °C in rev-vdW-DF2. Only bare C atoms and chains become graphite, so any other fragments can jam the face, and delay that by over 100 K.", "rev-vdW-DF2": 423.0, "r²SCAN+rVV10": 423.0, "optB88-vdW": 448.0, "RPBE": 523.0}, {"member": "NiSi₂(111)", "note": "With shared crowding, 748 K. Any metal from the precursor by itself grows at this compound face's rates, though it would soon cover the face, so such growth may be false. As the precursor lands, a ligand already lets go of much of its hold on the metal, so its binding includes that, and its first barriers aren't those of the whole molecule. Whether a search finds such a form is partly chance, and can make similar precursors' binding differ by over 2 eV. The precursor's carbon has no sink in the model's main runs, so any that stays shuts the face, and limits the growth by assumption. A lack of deposition by the precursor alone, or a window's upper end, is therefore no sign that it's stable. In the other limit, if its carbon can also become graphite with no barrier, which may be too easy, the precursor alone first goes on depositing at 325 °C in rev-vdW-DF2. Only bare C atoms and chains become graphite, so any other fragments can jam the face, and delay that by over 100 K. Near or below the simulated amounts of Ni*, DFT's layers rebuild the face or react, so their saturation is unsure, and a real face may go on reacting.", "rev-vdW-DF2": 598.0, "r²SCAN+rVV10": 623.0, "optB88-vdW": 573.0, "RPBE": 673.0}, {"member": "δ-Ni₂Si(100)", "note": "Perhaps lower in rev-vdW-DF2, r²SCAN+rVV10, optB88-vdW and RPBE. Any metal from the precursor by itself grows at this compound face's rates, though it would soon cover the face, so such growth may be false. As the precursor lands, a ligand already lets go of much of its hold on the metal, so its binding includes that, and its first barriers aren't those of the whole molecule. Whether a search finds such a form is partly chance, and can make similar precursors' binding differ by over 2 eV. The precursor's carbon has no sink in the model's main runs, so any that stays shuts the face, and limits the growth by assumption. A lack of deposition by the precursor alone, or a window's upper end, is therefore no sign that it's stable. In the other limit, if its carbon can also become graphite with no barrier, which may be too easy, the precursor alone first goes on depositing at 50 °C in rev-vdW-DF2. Only bare C atoms and chains become graphite, so any other fragments can jam the face, and delay that by over 100 K.", "rev-vdW-DF2": 323.0, "r²SCAN+rVV10": 323.0, "optB88-vdW": 323.0, "RPBE": 323.0}], "agreement": {"margin": 25.0, "all methods but RPBE": {"on_each_member's_sign": {"agree": 4, "disagree": 0}, "on_each_pair's_order": {"agree": 5, "disagree": 0, "too_close_to_tell": 1}}, "all methods": {"on_each_member's_sign": {"agree": 4, "disagree": 0}, "on_each_pair's_order": {"agree": 5, "disagree": 1}}, "r²SCAN+rVV10 against rev-vdW-DF2": {"on_each_member's_sign": {"agree": 4, "disagree": 0}, "on_each_pair's_order": {"agree": 5, "disagree": 0, "too_close_to_tell": 1}, "mean_difference": 12.5, "mean_absolute_difference_as_percent_of_the_mean_size": 2.8, "mean_absolute_difference_in_changes_between_members_as_percent_of_their_mean_size": 11.8}, "optB88-vdW against rev-vdW-DF2": {"on_each_member's_sign": {"agree": 4, "disagree": 0}, "on_each_pair's_order": {"agree": 5, "disagree": 0, "too_close_to_tell": 1}, "mean_difference": 0.0, "mean_absolute_difference_as_percent_of_the_mean_size": 2.8, "mean_absolute_difference_in_changes_between_members_as_percent_of_their_mean_size": 17.6}, "RPBE against rev-vdW-DF2": {"on_each_member's_sign": {"agree": 4, "disagree": 0}, "on_each_pair's_order": {"agree": 5, "disagree": 0, "too_close_to_tell": 1}, "mean_difference": 37.5, "mean_absolute_difference_as_percent_of_the_mean_size": 11.2, "mean_absolute_difference_in_changes_between_members_as_percent_of_their_mean_size": 52.9}}}, {"quantity": "the lowest temperature at which one dose of the precursor by itself leaves a C atom a nm² in broken ligands, in K", "methods_and_checks": ["Our own mean-field simulations of thermal ALD on one face of the film, every 25 °C from 50 to 650 °C, with rate constants from plane-wave DFT: rev-vdW-DF2's structures and vibrations, and each functional's single points. Doses are 10 Pa of the precursor for 2 s and 100 Pa of each co-reactant for 10 s. optB88-vdW is close kin to rev-vdW-DF2, and RPBE has no dispersion, which can give a molecule a false barrier to landing. The model has only the film's own surface and buries free carbon only where a quantity says so, so it can miss the decomposition that ends a real window. It assumes that by-products never return, so that an uphill cycle can run, that a dose of Si or B limits itself, and that just one layer of a compound film can react in a cycle, and mixes freely. It also assumes that H and a co-reactant's own species don't crowd the precursor's, though in DFT's layers they do. Many windows rest on that, so a note gives rev-vdW-DF2's value with shared crowding where it differs. Each cycle has its own list of steps, whose choice can change a carbon-bearing precursor's growth hundreds of times, and decide whether there is any. A full layer can jam, since a step's products need their whole size in it, which can give a false lack of growth. Growth can be very sensitive to those sizes: making one residue 7% smaller cut one cycle's a hundredfold, and giving fragments that differ only in H their own sizes, in place of one, moved some onsets by over 200 K, in several functionals alike. Growth counts as the film's where it's near its composition, the precursor doesn't go on depositing with its residues, and no one foreign solid stays favoured, with over one atom a nm² of its foreign elements on the face, through all the doses (in unlimited growth, the precursor's) of the last cycle, or of most of the last ones where they swing. One usually is after some dose, so a real film may be impure. Growth doesn't count as self-limited where a longer dose of the precursor, or of a co-reactant with Al or Zn, was found to raise the deposit steeply, to several layers. All four functionals put every checked deposition from a halide, a carbonyl or RuO4 too far uphill, by about half of its enthalpy's mean size, so a lack of growth, or etching, may be false even where they agree. This model missed our pass mark against published processes (70% of each outcome right, and temperatures within 50 K, better than guessing their median and 75% in order). So did an earlier version, whose cases guided its changes. It ran at its own doses, on flat faces, and is fitted to no case, but wasn't built blind to any. Growth counted, self-limited or not, at any temperature that the paper tried, unless one foreign solid stayed favoured. The figures are rev-vdW-DF2's. Its new cases are too few for a pass. Of 6 processes that grew the metal, it grew it in 3, but all of those are just old cases with one more dose. In 6 that grew an oxide or a nitride, it grew no metal, but nothing else either. For 7 precursors, its temperatures of decomposition were a mean 219 K from the published ones (42% of the absolute temperature; +162 K with its sign), or 120 K (23%; +40 K) if their carbon can become graphite, against 85 K for guessing their median. Many of the published ones are only upper bounds, and one is disputed. On the old cases, which are no test of the changes, it grew the metal in 19 of the 24 that did (RPBE in 4, and rev-vdW-DF2 in 2 if every adsorbate crowds every other), and wrongly in 3 of the 11 that didn't. It was off by 78 K (16%; +58 K) in 18 lowest reported temperatures of growth, against 47 K for guessing, and by 267 K (50%; +255 K) in 8 of decomposition, or 126 K (24%; +37 K) with graphite, against 86 K. Temperatures outside 50 to 650 °C count as those ends, and without graphite 9 of the 15 precursors didn't decompose below 650 °C. Most of the processes that grew the metal burn the ligands of Ru, Rh or Ir, and none confirms the model's growth from a chloride, or of a silicide or an aluminide. The model also missed our pass mark on published processes for Co, Cu, Ni, Pt, W and four nitrides, with no silicide or aluminide among them. They were listed beforehand, but the model was then changed after runs on closely related cycles, and a few weren't calculated. In rev-vdW-DF2 it grew the metal in 13 of 15 that did (7 if every adsorbate crowds every other, and 4 in RPBE), though two of those were only a Cu precursor's own decomposition. The count stayed at 13 until more of nitrogen's steps were added, which made it 14, but that came after these results had been seen, so the gain is no test. It grew the metal in just 2 of 12 more that had been set aside as poorer tests. It grew a conducting nitride in 2 of 10 that did, and only from 450 °C. Of 28 that gave an oxide, another nitride or nothing, it wrongly grew the conductor in 11 (4 with that crowding), and nothing in 14. With O₂ or O₃ as the only co-reactant, all 12 processes of Co, Cu, Ni and W really gave oxides, but it gave the metal in 7. It was off by a mean 122 K (23% of the absolute temperature; +89 K with its sign) in 11 lowest reported temperatures of growth, most of all on the nitrides, against 79 K for guessing their median. In 11 temperatures of decomposition, many only bounds and none on Cu or Ni, it was off by 264 K (51%; +264 K), or 135 K (26%; +84 K) with graphite, against 66 K. Those figures count as 650 °C the 2 that didn't grow below that, and the 7 that didn't decompose (1 with graphite)."], "members": [{"member": "NiSi(010)", "note": "Perhaps lower in rev-vdW-DF2, r²SCAN+rVV10, optB88-vdW and RPBE. With shared crowding, 348 K. Any metal from the precursor by itself grows at this compound face's rates, though it would soon cover the face, so such growth may be false. As the precursor lands, a ligand already lets go of much of its hold on the metal, so its binding includes that, and its first barriers aren't those of the whole molecule. Whether a search finds such a form is partly chance, and can make similar precursors' binding differ by over 2 eV. The precursor's carbon has no sink in the model's main runs, so any that stays shuts the face, and limits the growth by assumption. A lack of deposition by the precursor alone, or a window's upper end, is therefore no sign that it's stable. In the other limit, if its carbon can also become graphite with no barrier, which may be too easy, the precursor alone first goes on depositing at 175 °C in rev-vdW-DF2. Only bare C atoms and chains become graphite, so any other fragments can jam the face, and delay that by over 100 K. Near or below the simulated amounts of Ni*, DFT's layers rebuild the face or react, so their saturation is unsure, and a real face may go on reacting.", "rev-vdW-DF2": 323.0, "r²SCAN+rVV10": 323.0, "optB88-vdW": 323.0, "RPBE": 323.0}, {"member": "NiSi(111)", "note": "Perhaps lower in rev-vdW-DF2, r²SCAN+rVV10, optB88-vdW and RPBE. Any metal from the precursor by itself grows at this compound face's rates, though it would soon cover the face, so such growth may be false. As the precursor lands, a ligand already lets go of much of its hold on the metal, so its binding includes that, and its first barriers aren't those of the whole molecule. Whether a search finds such a form is partly chance, and can make similar precursors' binding differ by over 2 eV. The precursor's carbon has no sink in the model's main runs, so any that stays shuts the face, and limits the growth by assumption. A lack of deposition by the precursor alone, or a window's upper end, is therefore no sign that it's stable. In the other limit, if its carbon can also become graphite with no barrier, which may be too easy, the precursor alone first goes on depositing at 150 °C in rev-vdW-DF2. Only bare C atoms and chains become graphite, so any other fragments can jam the face, and delay that by over 100 K.", "rev-vdW-DF2": 323.0, "r²SCAN+rVV10": 323.0, "optB88-vdW": 323.0, "RPBE": 323.0}, {"member": "NiSi₂(111)", "note": "Perhaps lower in rev-vdW-DF2, r²SCAN+rVV10, optB88-vdW and RPBE. With shared crowding, 398 K. Any metal from the precursor by itself grows at this compound face's rates, though it would soon cover the face, so such growth may be false. As the precursor lands, a ligand already lets go of much of its hold on the metal, so its binding includes that, and its first barriers aren't those of the whole molecule. Whether a search finds such a form is partly chance, and can make similar precursors' binding differ by over 2 eV. The precursor's carbon has no sink in the model's main runs, so any that stays shuts the face, and limits the growth by assumption. A lack of deposition by the precursor alone, or a window's upper end, is therefore no sign that it's stable. In the other limit, if its carbon can also become graphite with no barrier, which may be too easy, the precursor alone first goes on depositing at 325 °C in rev-vdW-DF2. Only bare C atoms and chains become graphite, so any other fragments can jam the face, and delay that by over 100 K. Near or below the simulated amounts of Ni*, DFT's layers rebuild the face or react, so their saturation is unsure, and a real face may go on reacting.", "rev-vdW-DF2": 323.0, "r²SCAN+rVV10": 323.0, "optB88-vdW": 323.0, "RPBE": 323.0}, {"member": "δ-Ni₂Si(100)", "note": "Perhaps lower in rev-vdW-DF2, r²SCAN+rVV10, optB88-vdW and RPBE. Any metal from the precursor by itself grows at this compound face's rates, though it would soon cover the face, so such growth may be false. As the precursor lands, a ligand already lets go of much of its hold on the metal, so its binding includes that, and its first barriers aren't those of the whole molecule. Whether a search finds such a form is partly chance, and can make similar precursors' binding differ by over 2 eV. The precursor's carbon has no sink in the model's main runs, so any that stays shuts the face, and limits the growth by assumption. A lack of deposition by the precursor alone, or a window's upper end, is therefore no sign that it's stable. In the other limit, if its carbon can also become graphite with no barrier, which may be too easy, the precursor alone first goes on depositing at 50 °C in rev-vdW-DF2. Only bare C atoms and chains become graphite, so any other fragments can jam the face, and delay that by over 100 K.", "rev-vdW-DF2": 323.0, "r²SCAN+rVV10": 323.0, "optB88-vdW": 323.0, "RPBE": 323.0}], "agreement": {"margin": 25.0, "all methods but RPBE": {"on_each_member's_sign": {"agree": 4, "disagree": 0}, "on_each_pair's_order": {"agree": 0, "disagree": 0, "too_close_to_tell": 6}}, "all methods": {"on_each_member's_sign": {"agree": 4, "disagree": 0}, "on_each_pair's_order": {"agree": 0, "disagree": 0, "too_close_to_tell": 6}}, "r²SCAN+rVV10 against rev-vdW-DF2": {"on_each_member's_sign": {"agree": 4, "disagree": 0}, "on_each_pair's_order": {"agree": 0, "disagree": 0, "too_close_to_tell": 6}, "mean_difference": 0.0, "mean_absolute_difference_as_percent_of_the_mean_size": 0.0, "mean_absolute_difference_in_changes_between_members_as_percent_of_their_mean_size": null}, "optB88-vdW against rev-vdW-DF2": {"on_each_member's_sign": {"agree": 4, "disagree": 0}, "on_each_pair's_order": {"agree": 0, "disagree": 0, "too_close_to_tell": 6}, "mean_difference": 0.0, "mean_absolute_difference_as_percent_of_the_mean_size": 0.0, "mean_absolute_difference_in_changes_between_members_as_percent_of_their_mean_size": null}, "RPBE against rev-vdW-DF2": {"on_each_member's_sign": {"agree": 4, "disagree": 0}, "on_each_pair's_order": {"agree": 0, "disagree": 0, "too_close_to_tell": 6}, "mean_difference": 0.0, "mean_absolute_difference_as_percent_of_the_mean_size": 0.0, "mean_absolute_difference_in_changes_between_members_as_percent_of_their_mean_size": null}}}, {"quantity": "the lowest temperature at which the precursor by itself goes on depositing if its carbon can also become graphite with no barrier, in K", "methods_and_checks": ["Our own mean-field simulations of thermal ALD on one face of the film, every 25 °C from 50 to 650 °C, with rate constants from plane-wave DFT: rev-vdW-DF2's structures and vibrations, and each functional's single points. Doses are 10 Pa of the precursor for 2 s and 100 Pa of each co-reactant for 10 s. optB88-vdW is close kin to rev-vdW-DF2, and RPBE has no dispersion, which can give a molecule a false barrier to landing. The model has only the film's own surface and buries free carbon only where a quantity says so, so it can miss the decomposition that ends a real window. It assumes that by-products never return, so that an uphill cycle can run, that a dose of Si or B limits itself, and that just one layer of a compound film can react in a cycle, and mixes freely. It also assumes that H and a co-reactant's own species don't crowd the precursor's, though in DFT's layers they do. Many windows rest on that, so a note gives rev-vdW-DF2's value with shared crowding where it differs. Each cycle has its own list of steps, whose choice can change a carbon-bearing precursor's growth hundreds of times, and decide whether there is any. A full layer can jam, since a step's products need their whole size in it, which can give a false lack of growth. Growth can be very sensitive to those sizes: making one residue 7% smaller cut one cycle's a hundredfold, and giving fragments that differ only in H their own sizes, in place of one, moved some onsets by over 200 K, in several functionals alike. Growth counts as the film's where it's near its composition, the precursor doesn't go on depositing with its residues, and no one foreign solid stays favoured, with over one atom a nm² of its foreign elements on the face, through all the doses (in unlimited growth, the precursor's) of the last cycle, or of most of the last ones where they swing. One usually is after some dose, so a real film may be impure. Growth doesn't count as self-limited where a longer dose of the precursor, or of a co-reactant with Al or Zn, was found to raise the deposit steeply, to several layers. All four functionals put every checked deposition from a halide, a carbonyl or RuO4 too far uphill, by about half of its enthalpy's mean size, so a lack of growth, or etching, may be false even where they agree. This model missed our pass mark against published processes (70% of each outcome right, and temperatures within 50 K, better than guessing their median and 75% in order). So did an earlier version, whose cases guided its changes. It ran at its own doses, on flat faces, and is fitted to no case, but wasn't built blind to any. Growth counted, self-limited or not, at any temperature that the paper tried, unless one foreign solid stayed favoured. The figures are rev-vdW-DF2's. Its new cases are too few for a pass. Of 6 processes that grew the metal, it grew it in 3, but all of those are just old cases with one more dose. In 6 that grew an oxide or a nitride, it grew no metal, but nothing else either. For 7 precursors, its temperatures of decomposition were a mean 219 K from the published ones (42% of the absolute temperature; +162 K with its sign), or 120 K (23%; +40 K) if their carbon can become graphite, against 85 K for guessing their median. Many of the published ones are only upper bounds, and one is disputed. On the old cases, which are no test of the changes, it grew the metal in 19 of the 24 that did (RPBE in 4, and rev-vdW-DF2 in 2 if every adsorbate crowds every other), and wrongly in 3 of the 11 that didn't. It was off by 78 K (16%; +58 K) in 18 lowest reported temperatures of growth, against 47 K for guessing, and by 267 K (50%; +255 K) in 8 of decomposition, or 126 K (24%; +37 K) with graphite, against 86 K. Temperatures outside 50 to 650 °C count as those ends, and without graphite 9 of the 15 precursors didn't decompose below 650 °C. Most of the processes that grew the metal burn the ligands of Ru, Rh or Ir, and none confirms the model's growth from a chloride, or of a silicide or an aluminide. The model also missed our pass mark on published processes for Co, Cu, Ni, Pt, W and four nitrides, with no silicide or aluminide among them. They were listed beforehand, but the model was then changed after runs on closely related cycles, and a few weren't calculated. In rev-vdW-DF2 it grew the metal in 13 of 15 that did (7 if every adsorbate crowds every other, and 4 in RPBE), though two of those were only a Cu precursor's own decomposition. The count stayed at 13 until more of nitrogen's steps were added, which made it 14, but that came after these results had been seen, so the gain is no test. It grew the metal in just 2 of 12 more that had been set aside as poorer tests. It grew a conducting nitride in 2 of 10 that did, and only from 450 °C. Of 28 that gave an oxide, another nitride or nothing, it wrongly grew the conductor in 11 (4 with that crowding), and nothing in 14. With O₂ or O₃ as the only co-reactant, all 12 processes of Co, Cu, Ni and W really gave oxides, but it gave the metal in 7. It was off by a mean 122 K (23% of the absolute temperature; +89 K with its sign) in 11 lowest reported temperatures of growth, most of all on the nitrides, against 79 K for guessing their median. In 11 temperatures of decomposition, many only bounds and none on Cu or Ni, it was off by 264 K (51%; +264 K), or 135 K (26%; +84 K) with graphite, against 66 K. Those figures count as 650 °C the 2 that didn't grow below that, and the 7 that didn't decompose (1 with graphite)."], "members": [{"member": "NiSi(010)", "note": "Any metal from the precursor by itself grows at this compound face's rates, though it would soon cover the face, so such growth may be false. As the precursor lands, a ligand already lets go of much of its hold on the metal, so its binding includes that, and its first barriers aren't those of the whole molecule. Whether a search finds such a form is partly chance, and can make similar precursors' binding differ by over 2 eV. The precursor's carbon has no sink in the model's main runs, so any that stays shuts the face, and limits the growth by assumption. A lack of deposition by the precursor alone, or a window's upper end, is therefore no sign that it's stable. In the other limit, if its carbon can also become graphite with no barrier, which may be too easy, the precursor alone first goes on depositing at 175 °C in rev-vdW-DF2. Only bare C atoms and chains become graphite, so any other fragments can jam the face, and delay that by over 100 K. Near or below the simulated amounts of Ni*, DFT's layers rebuild the face or react, so their saturation is unsure, and a real face may go on reacting.", "rev-vdW-DF2": 448.0, "r²SCAN+rVV10": 473.0, "optB88-vdW": 448.0, "RPBE": 423.0}, {"member": "NiSi(111)", "note": "With shared crowding, 448 K. Any metal from the precursor by itself grows at this compound face's rates, though it would soon cover the face, so such growth may be false. As the precursor lands, a ligand already lets go of much of its hold on the metal, so its binding includes that, and its first barriers aren't those of the whole molecule. Whether a search finds such a form is partly chance, and can make similar precursors' binding differ by over 2 eV. The precursor's carbon has no sink in the model's main runs, so any that stays shuts the face, and limits the growth by assumption. A lack of deposition by the precursor alone, or a window's upper end, is therefore no sign that it's stable. In the other limit, if its carbon can also become graphite with no barrier, which may be too easy, the precursor alone first goes on depositing at 150 °C in rev-vdW-DF2. Only bare C atoms and chains become graphite, so any other fragments can jam the face, and delay that by over 100 K.", "rev-vdW-DF2": 423.0, "r²SCAN+rVV10": 423.0, "optB88-vdW": 448.0, "RPBE": 523.0}, {"member": "NiSi₂(111)", "note": "With shared crowding, 748 K. Any metal from the precursor by itself grows at this compound face's rates, though it would soon cover the face, so such growth may be false. As the precursor lands, a ligand already lets go of much of its hold on the metal, so its binding includes that, and its first barriers aren't those of the whole molecule. Whether a search finds such a form is partly chance, and can make similar precursors' binding differ by over 2 eV. The precursor's carbon has no sink in the model's main runs, so any that stays shuts the face, and limits the growth by assumption. A lack of deposition by the precursor alone, or a window's upper end, is therefore no sign that it's stable. In the other limit, if its carbon can also become graphite with no barrier, which may be too easy, the precursor alone first goes on depositing at 325 °C in rev-vdW-DF2. Only bare C atoms and chains become graphite, so any other fragments can jam the face, and delay that by over 100 K. Near or below the simulated amounts of Ni*, DFT's layers rebuild the face or react, so their saturation is unsure, and a real face may go on reacting.", "rev-vdW-DF2": 598.0, "r²SCAN+rVV10": 623.0, "optB88-vdW": 573.0, "RPBE": 673.0}, {"member": "δ-Ni₂Si(100)", "note": "Perhaps lower in rev-vdW-DF2, r²SCAN+rVV10, optB88-vdW and RPBE. Any metal from the precursor by itself grows at this compound face's rates, though it would soon cover the face, so such growth may be false. As the precursor lands, a ligand already lets go of much of its hold on the metal, so its binding includes that, and its first barriers aren't those of the whole molecule. Whether a search finds such a form is partly chance, and can make similar precursors' binding differ by over 2 eV. The precursor's carbon has no sink in the model's main runs, so any that stays shuts the face, and limits the growth by assumption. A lack of deposition by the precursor alone, or a window's upper end, is therefore no sign that it's stable. In the other limit, if its carbon can also become graphite with no barrier, which may be too easy, the precursor alone first goes on depositing at 50 °C in rev-vdW-DF2. Only bare C atoms and chains become graphite, so any other fragments can jam the face, and delay that by over 100 K.", "rev-vdW-DF2": 323.0, "r²SCAN+rVV10": 323.0, "optB88-vdW": 323.0, "RPBE": 323.0}], "agreement": {"margin": 25.0, "all methods but RPBE": {"on_each_member's_sign": {"agree": 4, "disagree": 0}, "on_each_pair's_order": {"agree": 5, "disagree": 0, "too_close_to_tell": 1}}, "all methods": {"on_each_member's_sign": {"agree": 4, "disagree": 0}, "on_each_pair's_order": {"agree": 5, "disagree": 1}}, "r²SCAN+rVV10 against rev-vdW-DF2": {"on_each_member's_sign": {"agree": 4, "disagree": 0}, "on_each_pair's_order": {"agree": 5, "disagree": 0, "too_close_to_tell": 1}, "mean_difference": 12.5, "mean_absolute_difference_as_percent_of_the_mean_size": 2.8, "mean_absolute_difference_in_changes_between_members_as_percent_of_their_mean_size": 11.8}, "optB88-vdW against rev-vdW-DF2": {"on_each_member's_sign": {"agree": 4, "disagree": 0}, "on_each_pair's_order": {"agree": 5, "disagree": 0, "too_close_to_tell": 1}, "mean_difference": 0.0, "mean_absolute_difference_as_percent_of_the_mean_size": 2.8, "mean_absolute_difference_in_changes_between_members_as_percent_of_their_mean_size": 17.6}, "RPBE against rev-vdW-DF2": {"on_each_member's_sign": {"agree": 4, "disagree": 0}, "on_each_pair's_order": {"agree": 5, "disagree": 0, "too_close_to_tell": 1}, "mean_difference": 37.5, "mean_absolute_difference_as_percent_of_the_mean_size": 11.2, "mean_absolute_difference_in_changes_between_members_as_percent_of_their_mean_size": 52.9}}}, {"quantity": "the width of the film's window of self-limited growth up to 400 °C, in K (25 for each temperature in it)", "methods_and_checks": ["Our own mean-field simulations of thermal ALD on one face of the film, every 25 °C from 50 to 650 °C, with rate constants from plane-wave DFT: rev-vdW-DF2's structures and vibrations, and each functional's single points. Doses are 10 Pa of the precursor for 2 s and 100 Pa of each co-reactant for 10 s. optB88-vdW is close kin to rev-vdW-DF2, and RPBE has no dispersion, which can give a molecule a false barrier to landing. The model has only the film's own surface and buries free carbon only where a quantity says so, so it can miss the decomposition that ends a real window. It assumes that by-products never return, so that an uphill cycle can run, that a dose of Si or B limits itself, and that just one layer of a compound film can react in a cycle, and mixes freely. It also assumes that H and a co-reactant's own species don't crowd the precursor's, though in DFT's layers they do. Many windows rest on that, so a note gives rev-vdW-DF2's value with shared crowding where it differs. Each cycle has its own list of steps, whose choice can change a carbon-bearing precursor's growth hundreds of times, and decide whether there is any. A full layer can jam, since a step's products need their whole size in it, which can give a false lack of growth. Growth can be very sensitive to those sizes: making one residue 7% smaller cut one cycle's a hundredfold, and giving fragments that differ only in H their own sizes, in place of one, moved some onsets by over 200 K, in several functionals alike. Growth counts as the film's where it's near its composition, the precursor doesn't go on depositing with its residues, and no one foreign solid stays favoured, with over one atom a nm² of its foreign elements on the face, through all the doses (in unlimited growth, the precursor's) of the last cycle, or of most of the last ones where they swing. One usually is after some dose, so a real film may be impure. Growth doesn't count as self-limited where a longer dose of the precursor, or of a co-reactant with Al or Zn, was found to raise the deposit steeply, to several layers. All four functionals put every checked deposition from a halide, a carbonyl or RuO4 too far uphill, by about half of its enthalpy's mean size, so a lack of growth, or etching, may be false even where they agree. This model missed our pass mark against published processes (70% of each outcome right, and temperatures within 50 K, better than guessing their median and 75% in order). So did an earlier version, whose cases guided its changes. It ran at its own doses, on flat faces, and is fitted to no case, but wasn't built blind to any. Growth counted, self-limited or not, at any temperature that the paper tried, unless one foreign solid stayed favoured. The figures are rev-vdW-DF2's. Its new cases are too few for a pass. Of 6 processes that grew the metal, it grew it in 3, but all of those are just old cases with one more dose. In 6 that grew an oxide or a nitride, it grew no metal, but nothing else either. For 7 precursors, its temperatures of decomposition were a mean 219 K from the published ones (42% of the absolute temperature; +162 K with its sign), or 120 K (23%; +40 K) if their carbon can become graphite, against 85 K for guessing their median. Many of the published ones are only upper bounds, and one is disputed. On the old cases, which are no test of the changes, it grew the metal in 19 of the 24 that did (RPBE in 4, and rev-vdW-DF2 in 2 if every adsorbate crowds every other), and wrongly in 3 of the 11 that didn't. It was off by 78 K (16%; +58 K) in 18 lowest reported temperatures of growth, against 47 K for guessing, and by 267 K (50%; +255 K) in 8 of decomposition, or 126 K (24%; +37 K) with graphite, against 86 K. Temperatures outside 50 to 650 °C count as those ends, and without graphite 9 of the 15 precursors didn't decompose below 650 °C. Most of the processes that grew the metal burn the ligands of Ru, Rh or Ir, and none confirms the model's growth from a chloride, or of a silicide or an aluminide. The model also missed our pass mark on published processes for Co, Cu, Ni, Pt, W and four nitrides, with no silicide or aluminide among them. They were listed beforehand, but the model was then changed after runs on closely related cycles, and a few weren't calculated. In rev-vdW-DF2 it grew the metal in 13 of 15 that did (7 if every adsorbate crowds every other, and 4 in RPBE), though two of those were only a Cu precursor's own decomposition. The count stayed at 13 until more of nitrogen's steps were added, which made it 14, but that came after these results had been seen, so the gain is no test. It grew the metal in just 2 of 12 more that had been set aside as poorer tests. It grew a conducting nitride in 2 of 10 that did, and only from 450 °C. Of 28 that gave an oxide, another nitride or nothing, it wrongly grew the conductor in 11 (4 with that crowding), and nothing in 14. With O₂ or O₃ as the only co-reactant, all 12 processes of Co, Cu, Ni and W really gave oxides, but it gave the metal in 7. It was off by a mean 122 K (23% of the absolute temperature; +89 K with its sign) in 11 lowest reported temperatures of growth, most of all on the nitrides, against 79 K for guessing their median. In 11 temperatures of decomposition, many only bounds and none on Cu or Ni, it was off by 264 K (51%; +264 K), or 135 K (26%; +84 K) with graphite, against 66 K. Those figures count as 650 °C the 2 that didn't grow below that, and the 7 that didn't decompose (1 with graphite)."], "members": [{"member": "NiSi(010)", "note": "Any metal from the precursor by itself grows at this compound face's rates, though it would soon cover the face, so such growth may be false. As the precursor lands, a ligand already lets go of much of its hold on the metal, so its binding includes that, and its first barriers aren't those of the whole molecule. Whether a search finds such a form is partly chance, and can make similar precursors' binding differ by over 2 eV. The precursor's carbon has no sink in the model's main runs, so any that stays shuts the face, and limits the growth by assumption. A lack of deposition by the precursor alone, or a window's upper end, is therefore no sign that it's stable. In the other limit, if its carbon can also become graphite with no barrier, which may be too easy, the precursor alone first goes on depositing at 175 °C in rev-vdW-DF2. Only bare C atoms and chains become graphite, so any other fragments can jam the face, and delay that by over 100 K. NiCl2 leaves as fast as its vapour pressure in the model allows at 325 to 475 °C in r²SCAN+rVV10. That rate is an upper bound, and the pressure can be several powers of ten off, so any etching, onset or end of growth there is unsure. At 325 °C in optB88-vdW the cycles don't settle, but swing, and their mean is given. Such swings need the model's uniform layer, and may not be real. In rev-vdW-DF2 at 175 to 225 °C a dose converts or removes nearly all of the main solid in the one layer within reach, so with a deeper reach it might go on. Near or below the simulated amounts of Ni*, DFT's layers rebuild the face or react, so their saturation is unsure, and a real face may go on reacting.", "rev-vdW-DF2": 0.0, "r²SCAN+rVV10": 0.0, "optB88-vdW": 0.0, "RPBE": 0.0}, {"member": "NiSi(111)", "note": "Any metal from the precursor by itself grows at this compound face's rates, though it would soon cover the face, so such growth may be false. As the precursor lands, a ligand already lets go of much of its hold on the metal, so its binding includes that, and its first barriers aren't those of the whole molecule. Whether a search finds such a form is partly chance, and can make similar precursors' binding differ by over 2 eV. The precursor's carbon has no sink in the model's main runs, so any that stays shuts the face, and limits the growth by assumption. A lack of deposition by the precursor alone, or a window's upper end, is therefore no sign that it's stable. In the other limit, if its carbon can also become graphite with no barrier, which may be too easy, the precursor alone first goes on depositing at 150 °C in rev-vdW-DF2. Only bare C atoms and chains become graphite, so any other fragments can jam the face, and delay that by over 100 K. Growth counts as self-limited at 425 °C in r²SCAN+rVV10, though it's unlimited at a lower temperature. Only thresholds tell the two apart, so it may still rise in step with the dose. ", "rev-vdW-DF2": 0.0, "r²SCAN+rVV10": 0.0, "optB88-vdW": 0.0, "RPBE": 0.0}, {"member": "NiSi₂(111)", "note": "Any metal from the precursor by itself grows at this compound face's rates, though it would soon cover the face, so such growth may be false. As the precursor lands, a ligand already lets go of much of its hold on the metal, so its binding includes that, and its first barriers aren't those of the whole molecule. Whether a search finds such a form is partly chance, and can make similar precursors' binding differ by over 2 eV. The precursor's carbon has no sink in the model's main runs, so any that stays shuts the face, and limits the growth by assumption. A lack of deposition by the precursor alone, or a window's upper end, is therefore no sign that it's stable. In the other limit, if its carbon can also become graphite with no barrier, which may be too easy, the precursor alone first goes on depositing at 325 °C in rev-vdW-DF2. Only bare C atoms and chains become graphite, so any other fragments can jam the face, and delay that by over 100 K. Growth counts as self-limited at 375 to 425 °C in rev-vdW-DF2, though it's unlimited at a lower temperature. Only thresholds tell the two apart, so it may still rise in step with the dose. In rev-vdW-DF2 at 400 °C a dose converts or removes nearly all of the main solid in the one layer within reach, so with a deeper reach it might go on. Near or below the simulated amounts of Ni* and Cl*, DFT's layers rebuild the face or react, so their saturation is unsure, and a real face may go on reacting.", "rev-vdW-DF2": 0.0, "r²SCAN+rVV10": 0.0, "optB88-vdW": 0.0, "RPBE": 0.0}, {"member": "δ-Ni₂Si(100)", "note": "Any metal from the precursor by itself grows at this compound face's rates, though it would soon cover the face, so such growth may be false. As the precursor lands, a ligand already lets go of much of its hold on the metal, so its binding includes that, and its first barriers aren't those of the whole molecule. Whether a search finds such a form is partly chance, and can make similar precursors' binding differ by over 2 eV. The precursor's carbon has no sink in the model's main runs, so any that stays shuts the face, and limits the growth by assumption. A lack of deposition by the precursor alone, or a window's upper end, is therefore no sign that it's stable. In the other limit, if its carbon can also become graphite with no barrier, which may be too easy, the precursor alone first goes on depositing at 50 °C in rev-vdW-DF2. Only bare C atoms and chains become graphite, so any other fragments can jam the face, and delay that by over 100 K. At 125 °C in rev-vdW-DF2 the cycles don't settle, but swing, and their mean is given. Such swings need the model's uniform layer, and may not be real. In rev-vdW-DF2 at 125 to 150 °C a dose converts or removes nearly all of the main solid in the one layer within reach, so with a deeper reach it might go on.", "rev-vdW-DF2": 0.0, "r²SCAN+rVV10": 0.0, "optB88-vdW": 0.0, "RPBE": 0.0}], "agreement": {"margin": 25.0, "all methods but RPBE": {"on_each_member's_sign": {"agree": 0, "disagree": 0, "too_close_to_tell": 4}, "on_each_pair's_order": {"agree": 0, "disagree": 0, "too_close_to_tell": 6}}, "all methods": {"on_each_member's_sign": {"agree": 0, "disagree": 0, "too_close_to_tell": 4}, "on_each_pair's_order": {"agree": 0, "disagree": 0, "too_close_to_tell": 6}}, "r²SCAN+rVV10 against rev-vdW-DF2": {"on_each_member's_sign": {"agree": 0, "disagree": 0, "too_close_to_tell": 4}, "on_each_pair's_order": {"agree": 0, "disagree": 0, "too_close_to_tell": 6}, "mean_difference": 0.0, "mean_absolute_difference_as_percent_of_the_mean_size": null, "mean_absolute_difference_in_changes_between_members_as_percent_of_their_mean_size": null}, "optB88-vdW against rev-vdW-DF2": {"on_each_member's_sign": {"agree": 0, "disagree": 0, "too_close_to_tell": 4}, "on_each_pair's_order": {"agree": 0, "disagree": 0, "too_close_to_tell": 6}, "mean_difference": 0.0, "mean_absolute_difference_as_percent_of_the_mean_size": null, "mean_absolute_difference_in_changes_between_members_as_percent_of_their_mean_size": null}, "RPBE against rev-vdW-DF2": {"on_each_member's_sign": {"agree": 0, "disagree": 0, "too_close_to_tell": 4}, "on_each_pair's_order": {"agree": 0, "disagree": 0, "too_close_to_tell": 6}, "mean_difference": 0.0, "mean_absolute_difference_as_percent_of_the_mean_size": null, "mean_absolute_difference_in_changes_between_members_as_percent_of_their_mean_size": null}}}]}